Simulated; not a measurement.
{"material": "F-43m GaAs(110) on P6₃/mmc WS₂(0001)", "family": "junctions of semiconductors and insulators", "design": {"substrate": "WS2", "film": "GaAs", "fit": 1}, "method": "One abrupt interface between two stoichiometric slabs in vacuum, at 0 K, with the film strained to the substrate. Indices are on the axes of each space group's standard setting. Each crystal was relaxed beforehand in r²SCAN+rVV10 in VASP. The learned potential PET-MAD ranked its faces and endings, and with D3 chose the arrangement, and but for magnetic metals and some other magnets set the film's thinning and inner displacements and each slab's far face, which DFT holds as they are. r²SCAN+rVV10 in our DFT code (PAW, 480 eV, dipole correction) relaxed up to 6 Å on each side of the interface, and the same atoms of each slab alone, for up to three pairs of endings. The values are those of the pair with the highest work of separation less the cost of its two cuts, which is the potential's less what the bare slabs gain in DFT. Band edges are those of the unstrained bulk crystals in HSE06, plus any spin–orbit shift from r²SCAN in VASP, lined up by the atoms' potentials in each slab's middle, and followed to the interface along any field there.", "check_against_measurements": {"summary": "The valence offsets were compared with published measurements on 103 pairs, whatever face was measured, and the conduction offsets on 40, many of them derived from measured gaps. They were 0.91 and 0.93 eV off (root mean square). Half of the valence offsets were within 0.38 eV, but 19 missed by over 1 eV, and the worst by 3.9 eV. Sorted afterwards, those with a face that is said to be made neutral by a partly filled plane, or with a warning of a field, did no better than predicting no change, and those with a gap of over 6 eV were about 1.2 eV off. The work and the dipole are unchecked. About a fifth of the library was added after this comparison: most of its magnets, ordered alloys and semimetals, every crystal of over 24 atoms, and those with Pr, Nd or a noble gas.", "properties": {"valence offset": {"bar": "missed, with a mean error in a change of 0.92 eV, against a bar of 0.35 and 1.76 for predicting no change", "least_change_taken_as_resolved": "0.95 eV"}, "conduction offset": {"bar": "missed, with a mean error in a change of 0.70 eV, against a bar of 0.35 and 1.42 for predicting no change", "least_change_taken_as_resolved": "0.95 eV"}}}, "known_limit": "Our DFT code often warns that a k-mesh, which is shifted off Γ, lacks the crystal's symmetry. For 107 bulk crystals with that warning, the HSE06 gaps were within 0.1 eV of VASP's. Its effect on the slabs is untested.", "warnings": ["Nothing tests how far the two crystals would react in time, or whether this interface could be grown. Other faces, endings or oxygen contents can give very different values."], "caution": "Some of these results are doubtful; see the notes after them.", "substrate": {"formula": "WS2", "space_group": "P6_3/mmc", "lattice_lengths_A": [3.167, 3.167, 12.419], "face": "(0001)", "cells_in_the_ending": 1, "outer_planes_before_relaxing": "S, W at 1.6 Å", "on_the_relaxed_bare_face": "each element's outermost atom lies at a depth of 0.0 Å for S and 1.6 Å for W", "hse06_gap_eV": 1.5, "r2scan_rvv10_gap_without_spin_orbit_coupling_eV": 1.11, "spin_orbit_coupling_included": true, "bare_ionisation_energy_eV": 5.45, "bare_electron_affinity_eV": 3.95}, "film": {"formula": "GaAs", "space_group": "F-43m", "lattice_lengths_A": [5.65, 5.65, 5.65], "face": "(110)", "cells_in_the_ending": 1, "outer_planes_before_relaxing": "GaAs, GaAs at 2.0 Å", "on_the_relaxed_bare_face": "each element's outermost atom lies at a depth of 0.0 Å for As and 0.7 Å for Ga", "note": "The lattice lengths are the unstrained crystal's, and the bare levels the strained film's.", "hse06_gap_eV": 1.31, "r2scan_rvv10_gap_without_spin_orbit_coupling_eV": 1.02, "spin_orbit_coupling_included": true, "bare_ionisation_energy_eV": 5.13, "bare_electron_affinity_eV": 3.82}, "fit": "4 cells of GaAs(110) on 10 of WS₂(0001), with [001] along [1-100], in 86.9 Å² and 216 atoms; the film is strained by −0.9% and −2.9% in the plane and +1.4% along its normal", "values": {"valence_offset_eV": 0.27, "conduction_offset_eV": 0.08, "work_of_separation_J_per_m2": 0.25, "shortest_distance_across_A": 3.38, "interface_dipole_eV": -0.05, "alignment": "between types I and II, as the two conduction edges are nearly level"}, "standard_errors": {}, "definitions": {"valence_offset_eV": "The film's valence edge less the substrate's.", "conduction_offset_eV": "The film's conduction edge less the substrate's.", "work_of_separation_J_per_m2": "The energy to part the interface into two relaxed slabs, with the film still strained.", "shortest_distance_across_A": "The shortest distance between an atom of the substrate and one of the film.", "interface_dipole_eV": "How far joining raises the film's levels against the substrate's, from where a common vacuum level puts them."}, "search": ["the learned potential PET-MAD, with D3's dispersion, relaxed 32 placings, and has a work of separation of 0.29 J/m² for this one", "WS₂ ends, before relaxing and in one cell of its face, in S, W at 1.6 Å", "GaAs ends, before relaxing and in one cell of its face, in GaAs, GaAs at 2.0 Å"], "other_endings": [], "bonding": "shortest distance across 3.38 Å (As–S, the film's atom first); contacts within 1.17 times their covalent radii and 0.7 Å of both atoms' shortest: none", "structure": {"cell_A": [[0.0, 5.486, 0.0], [-15.837, 0.0, 0.0], [0.0, 0.0, 61.44]], "symbols": "S W S S W S S W S S W S S W S S W S S W S S W S S W S S W S S W S S W S S W S S W S S W S S W S S W S S W S S W S S W S S W S S W S S W S S W S S W S S W S S W S S W S S W S S W S S W S S W S S W S S W S S W S S W S S W S S W S S W S S W S Ga As Ga As Ga As Ga As Ga As Ga As Ga As Ga As Ga As Ga As Ga As Ga As Ga As Ga As Ga As Ga As Ga As Ga As Ga As Ga As Ga As Ga As Ga As Ga As Ga As Ga As Ga As Ga As Ga As Ga As Ga As Ga As Ga As Ga As Ga As Ga As Ga As Ga As Ga As Ga As Ga As Ga As Ga As Ga As Ga As Ga As Ga As Ga As", "substrate_atoms": 120, "positions_from_the_learned_potential_A": [[-11.08, 0.91, 6.96], [-12.67, 1.83, 8.53], [-11.09, 0.91, 10.09], [-12.67, 1.83, 13.14], [-11.09, 0.91, 14.7], [-12.67, 1.83, 16.26], [-11.09, 0.91, 19.35], [-12.67, 1.83, 20.91], [-11.09, 0.91, 22.47], [-12.66, 0.01, 25.48], [-11.07, 4.57, 27.04], [-12.65, 0.0, 28.61], [-12.67, 3.66, 6.96], [-14.25, 4.57, 8.53], [-12.67, 3.66, 10.09], [-14.25, 4.57, 13.14], [-12.67, 3.66, 14.7], [-14.25, 4.57, 16.26], [-12.67, 3.66, 19.35], [-14.25, 4.57, 20.91], [-12.67, 3.66, 22.47], [-14.24, 2.75, 25.48], [-12.66, 1.83, 27.05], [-14.24, 2.76, 28.6], [-7.92, 0.91, 6.96], [-9.5, 1.83, 8.53], [-7.92, 0.91, 10.09], [-9.5, 1.83, 13.14], [-7.92, 0.91, 14.7], [-9.5, 1.83, 16.26], [-7.92, 0.91, 19.35], [-9.5, 1.83, 20.91], [-7.92, 0.91, 22.47], [-9.49, 0.0, 25.47], [-7.91, 4.57, 27.02], [-9.48, 5.48, 28.59], [-9.5, 3.66, 6.96], [-11.09, 4.57, 8.53], [-9.5, 3.66, 10.09], [-11.09, 4.57, 13.14], [-9.5, 3.66, 14.7], [-11.09, 4.57, 16.26], [-9.5, 3.66, 19.35], [-11.09, 4.57, 20.91], [-9.5, 3.66, 22.47], [-11.08, 2.74, 25.48], [-9.49, 1.83, 27.04], [-11.07, 2.75, 28.6], [-4.75, 0.91, 6.96], [-6.34, 1.83, 8.53], [-4.75, 0.91, 10.09], [-6.33, 1.83, 13.14], [-4.75, 0.91, 14.7], [-6.33, 1.83, 16.26], [-4.75, 0.91, 19.35], [-6.33, 1.83, 20.91], [-4.75, 0.91, 22.47], [-6.32, 5.49, 25.47], [-4.74, 4.57, 27.03], [-6.33, 5.47, 28.59], [-6.33, 3.66, 6.96], [-7.92, 4.57, 8.53], [-6.33, 3.66, 10.09], [-7.92, 4.57, 13.14], [-6.33, 3.66, 14.7], [-7.92, 4.57, 16.26], [-6.33, 3.66, 19.35], [-7.92, 4.57, 20.91], [-6.33, 3.66, 22.47], [-7.91, 2.74, 25.47], [-6.32, 1.83, 27.04], [-7.91, 2.74, 28.6], [-1.58, 0.91, 6.96], [-3.17, 1.83, 8.53], [-1.58, 0.91, 10.09], [-3.17, 1.83, 13.14], [-1.58, 0.91, 14.7], [-3.17, 1.83, 16.26], [-1.58, 0.91, 19.35], [-3.17, 1.83, 20.91], [-1.58, 0.91, 22.47], [-3.15, 0.0, 25.47], [-1.57, 4.58, 27.04], [-3.17, 5.48, 28.6], [-3.17, 3.66, 6.96], [-4.75, 4.57, 8.53], [-3.17, 3.66, 10.09], [-4.75, 4.57, 13.14], [-3.17, 3.66, 14.7], [-4.75, 4.57, 16.26], [-3.17, 3.66, 19.35], [-4.75, 4.57, 20.91], [-3.17, 3.66, 22.47], [-4.74, 2.74, 25.47], [-3.16, 1.83, 27.04], [-4.74, 2.75, 28.6], [-14.25, 0.91, 6.96], [-0.0, 1.83, 8.53], [-14.25, 0.91, 10.09], [-0.0, 1.83, 13.14], [-14.25, 0.91, 14.7], [-0.0, 1.83, 16.26], [-14.25, 0.91, 19.35], [-0.0, 1.83, 20.91], [-14.25, 0.91, 22.47], [-15.82, 0.01, 25.48], [-14.24, 4.58, 27.04], [-15.83, 0.01, 28.61], [-15.84, 3.66, 6.96], [-1.58, 4.57, 8.53], [-15.84, 3.66, 10.09], [-1.58, 4.57, 13.14], [-0.0, 3.66, 14.7], [-1.58, 4.57, 16.26], [-0.0, 3.66, 19.35], [-1.58, 4.57, 20.91], [-0.0, 3.66, 22.47], [-1.57, 2.75, 25.48], [-15.82, 1.83, 27.05], [-1.57, 2.76, 28.6], [-6.13, 5.35, 53.8], [-4.15, 4.17, 54.48], [-4.14, 3.04, 52.28], [-6.12, 1.64, 52.16], [-6.12, 0.26, 50.14], [-4.14, 4.35, 50.18], [-4.14, 3.02, 48.14], [-6.12, 1.63, 48.14], [-6.12, 0.28, 46.12], [-4.14, 4.38, 46.12], [-4.14, 3.02, 44.09], [-6.12, 1.63, 44.09], [-6.12, 0.28, 42.07], [-4.14, 4.38, 42.07], [-4.14, 3.02, 40.04], [-6.12, 1.63, 40.04], [-6.12, 0.28, 38.02], [-4.14, 4.38, 38.02], [-4.14, 3.01, 36.01], [-6.13, 1.61, 35.98], [-6.13, 0.31, 33.89], [-4.15, 4.39, 33.99], [-4.15, 2.64, 32.34], [-6.13, 1.43, 31.7], [-10.09, 5.35, 53.8], [-8.11, 4.17, 54.48], [-8.1, 3.04, 52.28], [-10.08, 1.64, 52.16], [-10.08, 0.26, 50.14], [-8.1, 4.35, 50.18], [-8.1, 3.02, 48.14], [-10.08, 1.63, 48.14], [-10.08, 0.28, 46.12], [-8.1, 4.38, 46.12], [-8.1, 3.02, 44.09], [-10.08, 1.63, 44.09], [-10.08, 0.28, 42.07], [-8.1, 4.38, 42.07], [-8.1, 3.02, 40.04], [-10.08, 1.63, 40.04], [-10.08, 0.28, 38.02], [-8.1, 4.38, 38.02], [-8.1, 3.01, 36.01], [-10.08, 1.61, 35.98], [-10.08, 0.31, 33.89], [-8.11, 4.38, 33.99], [-8.12, 2.63, 32.33], [-10.1, 1.44, 31.7], [-14.05, 5.35, 53.8], [-12.07, 4.17, 54.48], [-12.06, 3.04, 52.28], [-14.04, 1.64, 52.16], [-14.04, 0.26, 50.14], [-12.06, 4.35, 50.18], [-12.06, 3.02, 48.14], [-14.04, 1.63, 48.14], [-14.04, 0.28, 46.12], [-12.06, 4.38, 46.12], [-12.06, 3.02, 44.09], [-14.04, 1.63, 44.09], [-14.04, 0.28, 42.07], [-12.06, 4.38, 42.07], [-12.06, 3.02, 40.04], [-14.04, 1.63, 40.04], [-14.04, 0.28, 38.02], [-12.06, 4.38, 38.02], [-12.06, 3.01, 36.01], [-14.04, 1.61, 35.98], [-14.04, 0.31, 33.88], [-12.07, 4.39, 33.99], [-12.08, 2.64, 32.35], [-14.05, 1.44, 31.68], [-2.17, 5.35, 53.8], [-0.19, 4.17, 54.48], [-0.18, 3.04, 52.28], [-2.16, 1.64, 52.16], [-2.16, 0.26, 50.14], [-0.18, 4.35, 50.18], [-0.18, 3.02, 48.14], [-2.16, 1.63, 48.14], [-2.16, 0.28, 46.12], [-0.18, 4.38, 46.12], [-0.18, 3.02, 44.09], [-2.16, 1.63, 44.09], [-2.16, 0.28, 42.07], [-0.18, 4.38, 42.07], [-0.18, 3.02, 40.04], [-2.16, 1.63, 40.04], [-2.16, 0.28, 38.02], [-0.18, 4.38, 38.02], [-0.18, 3.01, 36.01], [-2.16, 1.61, 35.98], [-2.17, 0.31, 33.89], [-0.18, 4.39, 33.99], [-0.19, 2.64, 32.35], [-2.16, 1.44, 31.69]], "relaxed_positions_A": [[-11.08, 0.91, 6.96], [-12.67, 1.83, 8.53], [-11.09, 0.91, 10.09], [-12.67, 1.83, 13.14], [-11.09, 0.91, 14.7], [-12.67, 1.83, 16.26], [-11.09, 0.91, 19.35], [-12.67, 1.83, 20.91], [-11.09, 0.91, 22.47], [-12.66, 0.01, 25.52], [-11.07, 4.58, 27.07], [-12.65, 0.0, 28.65], [-12.67, 3.66, 6.96], [-14.25, 4.57, 8.53], [-12.67, 3.66, 10.09], [-14.25, 4.57, 13.14], [-12.67, 3.66, 14.7], [-14.25, 4.57, 16.26], [-12.67, 3.66, 19.35], [-14.25, 4.57, 20.91], [-12.67, 3.66, 22.47], [-14.24, 2.75, 25.52], [-12.66, 1.83, 27.08], [-14.24, 2.76, 28.64], [-7.92, 0.91, 6.96], [-9.5, 1.83, 8.53], [-7.92, 0.91, 10.09], [-9.5, 1.83, 13.14], [-7.92, 0.91, 14.7], [-9.5, 1.83, 16.26], [-7.92, 0.91, 19.35], [-9.5, 1.83, 20.91], [-7.92, 0.91, 22.47], [-9.49, 0.0, 25.51], [-7.91, 4.57, 27.06], [-9.48, 5.48, 28.63], [-9.5, 3.66, 6.96], [-11.09, 4.57, 8.53], [-9.5, 3.66, 10.09], [-11.09, 4.57, 13.14], [-9.5, 3.66, 14.7], [-11.09, 4.57, 16.26], [-9.5, 3.66, 19.35], [-11.09, 4.57, 20.91], [-9.5, 3.66, 22.47], [-11.08, 2.74, 25.52], [-9.49, 1.82, 27.08], [-11.08, 2.75, 28.64], [-4.75, 0.91, 6.96], [-6.34, 1.83, 8.53], [-4.75, 0.91, 10.09], [-6.33, 1.83, 13.14], [-4.75, 0.91, 14.7], [-6.33, 1.83, 16.26], [-4.75, 0.91, 19.35], [-6.33, 1.83, 20.91], [-4.75, 0.91, 22.47], [-6.32, 5.49, 25.51], [-4.74, 4.57, 27.07], [-6.33, 5.47, 28.63], [-6.33, 3.66, 6.96], [-7.92, 4.57, 8.53], [-6.33, 3.66, 10.09], [-7.92, 4.57, 13.14], [-6.33, 3.66, 14.7], [-7.92, 4.57, 16.26], [-6.33, 3.66, 19.35], [-7.92, 4.57, 20.91], [-6.33, 3.66, 22.47], [-7.91, 2.73, 25.52], [-6.32, 1.82, 27.08], [-7.91, 2.74, 28.64], [-1.58, 0.91, 6.96], [-3.17, 1.83, 8.53], [-1.58, 0.91, 10.09], [-3.17, 1.83, 13.14], [-1.58, 0.91, 14.7], [-3.17, 1.83, 16.26], [-1.58, 0.91, 19.35], [-3.17, 1.83, 20.91], [-1.58, 0.91, 22.47], [-3.16, 0.01, 25.51], [-1.57, 4.58, 27.08], [-3.16, 5.48, 28.64], [-3.17, 3.66, 6.96], [-4.75, 4.57, 8.53], [-3.17, 3.66, 10.09], [-4.75, 4.57, 13.14], [-3.17, 3.66, 14.7], [-4.75, 4.57, 16.26], [-3.17, 3.66, 19.35], [-4.75, 4.57, 20.91], [-3.17, 3.66, 22.47], [-4.74, 2.74, 25.52], [-3.15, 1.83, 27.08], [-4.74, 2.75, 28.64], [-14.25, 0.91, 6.96], [-0.0, 1.83, 8.53], [-14.25, 0.91, 10.09], [0.0, 1.83, 13.14], [-14.25, 0.91, 14.7], [0.0, 1.83, 16.26], [-14.25, 0.91, 19.35], [0.0, 1.83, 20.91], [-14.25, 0.91, 22.47], [-15.83, 0.01, 25.52], [-14.24, 4.58, 27.08], [-15.83, 0.01, 28.65], [-15.84, 3.66, 6.96], [-1.58, 4.57, 8.53], [-15.84, 3.66, 10.09], [-1.58, 4.57, 13.14], [0.0, 3.66, 14.7], [-1.58, 4.57, 16.26], [0.0, 3.66, 19.35], [-1.58, 4.57, 20.91], [0.0, 3.66, 22.47], [-1.57, 2.75, 25.52], [-15.83, 1.84, 27.08], [-1.57, 2.76, 28.64], [-6.13, 5.36, 53.84], [-4.15, 4.17, 54.52], [-4.15, 3.04, 52.32], [-6.13, 1.64, 52.21], [-6.13, 0.27, 50.19], [-4.15, 4.35, 50.23], [-4.15, 3.03, 48.18], [-6.13, 1.64, 48.18], [-6.13, 0.28, 46.16], [-4.15, 4.38, 46.16], [-4.15, 3.03, 44.13], [-6.13, 1.64, 44.13], [-6.13, 0.28, 42.11], [-4.15, 4.38, 42.11], [-4.15, 3.03, 40.08], [-6.13, 1.64, 40.08], [-6.13, 0.28, 38.06], [-4.15, 4.38, 38.06], [-4.15, 3.01, 36.06], [-6.13, 1.61, 36.02], [-6.13, 0.31, 33.93], [-4.15, 4.39, 34.03], [-4.14, 2.63, 32.39], [-6.13, 1.44, 31.75], [-10.09, 5.36, 53.84], [-8.11, 4.17, 54.52], [-8.11, 3.04, 52.32], [-10.09, 1.64, 52.21], [-10.09, 0.27, 50.19], [-8.11, 4.35, 50.23], [-8.11, 3.03, 48.18], [-10.09, 1.64, 48.18], [-10.09, 0.28, 46.16], [-8.11, 4.38, 46.16], [-8.11, 3.03, 44.13], [-10.09, 1.64, 44.13], [-10.09, 0.28, 42.11], [-8.11, 4.38, 42.11], [-8.11, 3.03, 40.08], [-10.09, 1.64, 40.08], [-10.09, 0.28, 38.06], [-8.11, 4.38, 38.06], [-8.11, 3.01, 36.06], [-10.09, 1.62, 36.02], [-10.08, 0.31, 33.93], [-8.11, 4.39, 34.03], [-8.11, 2.63, 32.39], [-10.1, 1.44, 31.75], [-14.05, 5.36, 53.84], [-12.07, 4.17, 54.52], [-12.07, 3.04, 52.32], [-14.05, 1.64, 52.21], [-14.05, 0.27, 50.19], [-12.07, 4.35, 50.23], [-12.07, 3.03, 48.18], [-14.04, 1.64, 48.18], [-14.05, 0.28, 46.16], [-12.07, 4.38, 46.16], [-12.07, 3.03, 44.13], [-14.04, 1.64, 44.13], [-14.05, 0.28, 42.11], [-12.07, 4.38, 42.11], [-12.07, 3.03, 40.08], [-14.04, 1.64, 40.08], [-14.05, 0.28, 38.06], [-12.07, 4.38, 38.06], [-12.07, 3.02, 36.05], [-14.04, 1.62, 36.02], [-14.04, 0.31, 33.93], [-12.07, 4.39, 34.03], [-12.07, 2.63, 32.39], [-14.05, 1.43, 31.74], [-2.17, 5.36, 53.84], [-0.2, 4.17, 54.52], [-0.19, 3.04, 52.32], [-2.17, 1.64, 52.21], [-2.17, 0.27, 50.19], [-0.19, 4.35, 50.23], [-0.19, 3.03, 48.18], [-2.17, 1.64, 48.18], [-2.17, 0.28, 46.16], [-0.19, 4.38, 46.16], [-0.19, 3.03, 44.13], [-2.17, 1.64, 44.13], [-2.17, 0.28, 42.11], [-0.19, 4.38, 42.11], [-0.19, 3.03, 40.08], [-2.17, 1.64, 40.08], [-2.17, 0.28, 38.06], [-0.19, 4.38, 38.06], [-0.19, 3.02, 36.05], [-2.17, 1.62, 36.02], [-2.17, 0.31, 33.93], [-0.19, 4.39, 34.03], [-0.19, 2.63, 32.4], [-2.16, 1.43, 31.74]], "largest_force_eV_per_A": 0.029}, "notes_on_the_results": {"warnings": ["The joined cell has rearranged, moving an atom of S in WS₂ by 1.8 Å, and another search could end elsewhere.", "Alone, the slab of WS₂ has rearranged, moving an atom of S by 1.8 Å, much as in the joined cell. Its bare levels are that slab's, and the work is measured against it."]}, "run_times": ["structure search with the learned potential PET-MAD and D3 (216 atoms): 467 s on 16 vCPUs (Intel Xeon).", "r²SCAN+rVV10 potentials and edges of a bulk crystal in our DFT code, 2 runs (2 to 6 atoms): 7 to 9 s each on 16 vCPUs (AMD EPYC, Intel Xeon).", "HSE06 band edges of a bulk crystal in our DFT code, 2 runs (2 to 6 atoms): 10 to 11 s each on 16 vCPUs (AMD EPYC, Intel Xeon).", "r²SCAN+rVV10 relaxation of a slab in our DFT code, 3 runs (96 to 216 atoms): 216 to 1,161 s each on 16 vCPUs (AMD EPYC).", "r²SCAN+rVV10 single point of a slab in our DFT code, 3 runs (96 to 216 atoms): 71 to 392 s each on 16 vCPUs (AMD EPYC)."]}